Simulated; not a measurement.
{"material": "Im-3m Na(100) on Fm-3m PrN(100)", "family": "metals on semiconductors and insulators", "design": {"substrate": "PrN", "film": "Na", "fit": 1}, "method": "One abrupt interface between two stoichiometric slabs in vacuum, at 0 K, with the film strained to the substrate. Indices are on the axes of each space group's standard setting. Each crystal was relaxed beforehand in r²SCAN+rVV10 in VASP. The learned potential PET-MAD ranked its faces and endings, and with D3 chose the arrangement, and but for magnetic metals and some other magnets set the film's thinning and inner displacements and each slab's far face, which DFT holds as they are. r²SCAN+rVV10 in our DFT code (PAW, 480 eV, dipole correction) relaxed up to 6 Å on each side of the interface, and the same atoms of each slab alone, for up to three pairs of endings. The values are those of the pair with the highest work of separation less the cost of its two cuts, which is the potential's less what the bare slabs gain in DFT. Band edges are those of the unstrained bulk crystals in HSE06, plus any spin–orbit shift from r²SCAN in VASP, lined up by the atoms' potentials in each slab's middle, and followed to the interface along any field there.", "check_against_measurements": {"summary": "The barriers were compared with published measurements on 249 pairs, whatever face was measured and with a pair's two barriers related by its measured gap, and were 0.45 eV off for electrons and 0.53 for holes (root mean square), with the largest misses on wide gaps. Their differences between two substrates under one metal beat predicting none, though for electrons only narrowly without the gaps of over 5 eV, but those between two metals on one substrate didn't: they were 0.44 eV off against 0.38, though 70% of those measured at 0.2 eV or more had the right sign. The works were compared with those of 62 pairs, mostly from liquid drops on ceramics or glass and then raised by 28% (the median by which the solid metals' calculated surface energies exceed their liquids' measured surface tensions), and were 0.76 J/m² too high on average, most of all on nitrides, SiC and diamond, and their differences were worse than predicting none (1.04 against 0.54 J/m²). The dipole is unchecked. Where two metals' barriers were calculated to differ by 0.65 eV or more, the measured difference was typically a third of that, so a ranking of metals is the calculation's, and may not hold in real contacts. The 25 electron barriers that were calculated at 0.6 eV or less, with 1.5 eV or more for holes, were 0.5 eV too low on average. About a fifth of the library was added after this comparison: most of its magnets, ordered alloys and semimetals, every crystal of over 24 atoms, and those with Pr, Nd or a noble gas. Eleven electron barriers with those metals, seven of them Cr's, were then 0.77 eV off, or 0.43 without Cr on BN, which was 2.2 eV too low. Three more were stopped unfinished.", "properties": {"electron barrier": {"bar": "missed, with an error in a change of substrate of 0.63 eV, against a bar of 0.40 and 1.31 for predicting no change", "least_change_taken_as_resolved": "0.65 eV"}, "hole barrier": {"bar": "missed, with an error in a change of substrate of 0.80 eV, against a bar of 0.40 and 1.71 for predicting no change", "least_change_taken_as_resolved": "0.8 eV"}}, "failed": {"a barrier's change between two metals on one substrate": "an error of 0.44 eV, against a bar of 0.40 and 0.38 for predicting no change", "work of separation": "an error in a change of 1.04 J/m², against a bar of 0.45 and 0.54 for predicting no change"}}, "known_limit": "Against measurements of liquid metals on crystals with a gap, this method's works of separation did worse than predicting no change. They are those of ideal, clean faces, and can be many times the measured ones, above all on diamond, SiC and nitrides.", "warnings": ["The 4f electrons of Pr are held in the core, as for a trivalent atom, by pslibrary's PAW files with an added f projector that was set by agreement with VASP.", "In real PrN, 4f levels can lie inside this gap, which may then be narrower, and neither code has them.", "Nothing tests how far the two crystals would react in time, or whether this interface could be grown. Other faces, endings or oxygen contents can give very different values."], "caution": "Some of these results are doubtful; see the notes after them.", "substrate": {"formula": "PrN", "space_group": "Fm-3m", "lattice_lengths_A": [5.202, 5.202, 5.202], "face": "(100)", "cells_in_the_ending": 1, "outer_planes_before_relaxing": "PrN, PrN at 2.6 Å", "on_the_relaxed_bare_face": "each element's outermost atom lies at a depth of 0.0 Å for Pr and 0.1 Å for N", "hse06_gap_eV": 0.42, "r2scan_rvv10_gap_without_spin_orbit_coupling_eV": 0.06, "spin_orbit_coupling_included": true, "bare_ionisation_energy_eV": 3.54, "bare_electron_affinity_eV": 3.12}, "film": {"formula": "Na", "space_group": "Im-3m", "lattice_lengths_A": [4.183, 4.183, 4.183], "face": "(100)", "cells_in_the_ending": 1, "outer_planes_before_relaxing": "Na, Na at 2.1 Å", "note": "The lattice lengths are the unstrained crystal's, and the bare levels the strained film's.", "bare_work_function_eV": 2.64}, "fit": "4 cells of Na(100) on 5 of PrN(100), with [010] along [01-3], in 67.7 Å² and 114 atoms; the film is strained by −1.7% and −1.7% in the plane and +2.9% along its normal", "values": {"electron_barrier_eV": -0.45, "hole_barrier_eV": 0.86, "work_of_separation_J_per_m2": 0.55, "shortest_distance_across_A": 2.55, "interface_dipole_eV": -0.03}, "standard_errors": {"electron_barrier_eV": 0.45, "hole_barrier_eV": 0.45, "interface_dipole_eV": 0.45}, "definitions": {"electron_barrier_eV": "The substrate's conduction edge less the Fermi level.", "hole_barrier_eV": "The Fermi level less the substrate's valence edge.", "work_of_separation_J_per_m2": "The energy to part the interface into two relaxed slabs, with the film still strained.", "shortest_distance_across_A": "The shortest distance between an atom of the substrate and one of the film.", "interface_dipole_eV": "How far joining raises the film's levels against the substrate's, from where a common vacuum level puts them.", "standard_errors": "Rough allowances for tied endings, a field in a slab, charge in r²SCAN's bands or a semimetal's gap on the k-mesh. They aren't statistical, and leave out the method's own error."}, "search": ["the learned potential PET-MAD, with D3's dispersion, relaxed 32 placings, and has a work of separation of 0.49 J/m² for this one", "PrN ends, before relaxing and in one cell of its face, in PrN, PrN at 2.6 Å", "the potential has no spin, and was given La in place of Pr"], "other_endings": [], "bonding": "shortest distance across 2.55 Å (Na–N, the film's atom first); contacts within 1.17 times their covalent radii and 0.7 Å of both atoms' shortest: Na–N 5.9 per nm² at 2.55 Å", "structure": {"cell_A": [[3.679, 7.357, 0.0], [-7.357, 3.679, 0.0], [0.0, 0.0, 48.0]], "symbols": "Pr N Pr N Pr N Pr N Pr N Pr N Pr N Pr N Pr N Pr N Pr N Pr N Pr N Pr N Pr N Pr N Pr N Pr N Pr N Pr N Pr N Pr N Pr N Pr N Pr N Pr N Pr N Pr N Pr N Pr N Pr N Pr N Pr N Pr N Pr N Pr N Pr N Pr N Pr N Pr N Pr N Pr N Pr N Pr N Pr N Na Na Na Na Na Na Na Na Na Na Na Na Na Na Na Na Na Na Na Na Na Na Na Na", "substrate_atoms": 90, "positions_from_the_learned_potential_A": [[-3.68, 3.68, 6.89], [-1.84, 5.51, 7.0], [-1.84, 5.52, 9.45], [-3.68, 3.68, 9.36], [-0.0, 7.36, 12.09], [-1.84, 5.52, 12.09], [-1.84, 5.52, 14.69], [-3.68, 7.36, 14.69], [-3.68, 3.68, 17.29], [-1.84, 5.52, 17.29], [-1.84, 5.52, 19.89], [-0.0, 3.68, 19.89], [-3.68, 3.68, 22.49], [-1.84, 5.52, 22.49], [-1.84, 5.51, 25.11], [-3.68, 3.68, 25.22], [-3.68, 3.67, 27.68], [-1.82, 5.51, 27.66], [-3.68, 7.36, 6.89], [-1.84, 9.19, 7.0], [-1.84, 9.2, 9.45], [-3.68, 7.36, 9.36], [-3.68, 3.68, 12.09], [-1.84, 9.2, 12.09], [-1.84, 9.2, 14.69], [-3.68, 11.04, 14.69], [-3.68, 7.36, 17.29], [-1.84, 9.2, 17.29], [-1.84, 9.2, 19.89], [-0.0, 7.36, 19.89], [-3.68, 7.36, 22.49], [-1.84, 9.2, 22.49], [-1.84, 9.2, 25.11], [-3.66, 7.35, 25.21], [-3.68, 7.38, 27.66], [-1.85, 9.21, 27.66], [-7.36, 3.68, 6.89], [-5.52, 5.51, 7.0], [-5.52, 5.52, 9.45], [-0.0, 0.0, 9.36], [-3.68, 7.36, 12.09], [-5.52, 5.52, 12.09], [-5.52, 5.52, 14.69], [0.0, 3.68, 14.69], [0.0, 0.0, 17.29], [-5.52, 5.52, 17.29], [-5.52, 5.52, 19.89], [-3.68, 3.68, 19.89], [0.0, 0.0, 22.49], [-5.52, 5.52, 22.49], [-5.51, 5.51, 25.11], [-7.35, 3.69, 25.21], [3.66, 7.35, 27.66], [-5.5, 5.54, 27.66], [0.0, 3.68, 6.89], [1.84, 5.51, 7.0], [1.84, 5.52, 9.45], [-0.0, 3.68, 9.36], [3.68, 7.36, 12.09], [1.84, 5.52, 12.09], [1.84, 5.52, 14.69], [0.0, 7.36, 14.69], [-0.0, 3.68, 17.29], [1.84, 5.52, 17.29], [1.84, 5.52, 19.89], [-3.68, 7.36, 19.89], [-0.0, 3.68, 22.49], [1.84, 5.52, 22.49], [1.84, 5.51, 25.09], [-0.0, 3.67, 25.21], [0.02, 3.67, 27.66], [1.84, 5.52, 27.53], [0.0, 7.36, 6.89], [-1.84, 1.83, 7.0], [-1.84, 1.84, 9.45], [-0.0, 7.36, 9.36], [-0.0, 3.68, 12.09], [-1.84, 1.84, 12.09], [-1.84, 1.84, 14.69], [-3.68, 3.68, 14.69], [-0.0, 7.36, 17.29], [-1.84, 1.84, 17.29], [-1.84, 1.84, 19.89], [-0.0, 0.0, 19.89], [-0.0, 7.36, 22.49], [-1.84, 1.84, 22.49], [-1.84, 1.84, 25.11], [-0.01, 7.36, 25.21], [0.01, 7.33, 27.66], [-1.85, 1.83, 27.66], [1.85, 5.51, 41.11], [-0.92, 4.59, 38.89], [1.84, 5.51, 36.77], [-0.83, 4.6, 34.62], [1.84, 5.52, 31.87], [-1.62, 5.35, 30.19], [0.01, 1.83, 41.11], [0.92, 8.26, 38.89], [-0.0, 1.83, 36.77], [0.95, 8.18, 34.63], [0.02, 1.8, 32.75], [-2.01, 1.62, 30.19], [-1.83, 7.35, 41.11], [-4.6, 6.42, 38.89], [-1.84, 7.34, 36.77], [-4.62, 6.51, 34.63], [-1.83, 7.36, 32.76], [-5.36, 5.74, 30.19], [-3.67, 3.67, 41.11], [-2.76, 10.1, 38.89], [-3.68, 3.67, 36.77], [-2.84, 10.07, 34.64], [-3.67, 3.67, 32.63], [-2.07, 9.36, 30.19]], "relaxed_positions_A": [[-3.68, 3.68, 6.89], [-1.84, 5.51, 7.0], [-1.84, 5.52, 9.45], [-3.68, 3.68, 9.36], [0.0, 7.36, 12.09], [-1.84, 5.52, 12.09], [-1.84, 5.52, 14.69], [-3.68, 7.36, 14.69], [-3.68, 3.68, 17.29], [-1.84, 5.52, 17.29], [-1.84, 5.52, 19.89], [0.0, 3.68, 19.89], [-3.68, 3.68, 22.49], [-1.84, 5.52, 22.49], [-1.84, 5.52, 25.09], [-3.68, 3.68, 25.18], [-3.68, 3.68, 27.62], [-1.82, 5.5, 27.61], [-3.68, 7.36, 6.89], [-1.84, 9.19, 7.0], [-1.84, 9.2, 9.45], [-3.68, 7.36, 9.36], [-3.68, 3.68, 12.09], [-1.84, 9.2, 12.09], [-1.84, 9.2, 14.69], [-3.68, 11.04, 14.69], [-3.68, 7.36, 17.29], [-1.84, 9.2, 17.29], [-1.84, 9.2, 19.89], [0.0, 7.36, 19.89], [-3.68, 7.36, 22.49], [-1.84, 9.2, 22.49], [-1.84, 9.19, 25.09], [-3.67, 7.35, 25.17], [-3.69, 7.38, 27.61], [-1.86, 9.21, 27.61], [-7.36, 3.68, 6.89], [-5.52, 5.51, 7.0], [-5.52, 5.52, 9.45], [-0.0, 0.0, 9.36], [-3.68, 7.36, 12.09], [-5.52, 5.52, 12.09], [-5.52, 5.52, 14.69], [0.0, 3.68, 14.69], [0.0, 0.0, 17.29], [-5.52, 5.52, 17.29], [-5.52, 5.52, 19.89], [-3.68, 3.68, 19.89], [0.0, 0.0, 22.49], [-5.52, 5.52, 22.49], [-5.52, 5.51, 25.09], [-7.35, 3.69, 25.17], [3.65, 7.35, 27.61], [-5.5, 5.54, 27.61], [0.0, 3.68, 6.89], [1.84, 5.51, 7.0], [1.84, 5.52, 9.45], [-0.0, 3.68, 9.36], [3.68, 7.36, 12.09], [1.84, 5.52, 12.09], [1.84, 5.52, 14.69], [0.0, 7.36, 14.69], [0.0, 3.68, 17.29], [1.84, 5.52, 17.29], [1.84, 5.52, 19.89], [-3.68, 7.36, 19.89], [0.0, 3.68, 22.49], [1.84, 5.52, 22.49], [1.84, 5.52, 25.07], [-0.0, 3.67, 25.17], [0.03, 3.69, 27.61], [1.84, 5.52, 27.49], [0.0, 7.36, 6.89], [-1.84, 1.83, 7.0], [-1.84, 1.84, 9.45], [-0.0, 7.36, 9.36], [0.0, 3.68, 12.09], [-1.84, 1.84, 12.09], [-1.84, 1.84, 14.69], [-3.68, 3.68, 14.69], [0.0, 7.36, 17.29], [-1.84, 1.84, 17.29], [-1.84, 1.84, 19.89], [0.0, 0.0, 19.89], [0.0, 7.36, 22.49], [-1.84, 1.84, 22.49], [-1.84, 1.84, 25.09], [-0.01, 7.36, 25.17], [0.01, 7.33, 27.61], [-1.85, 1.82, 27.61], [1.85, 5.51, 41.48], [-0.91, 4.58, 39.26], [1.84, 5.5, 37.13], [-0.81, 4.61, 34.81], [1.84, 5.51, 31.78], [-1.68, 5.38, 30.16], [0.01, 1.83, 41.48], [0.93, 8.26, 39.26], [0.0, 1.83, 37.13], [0.95, 8.16, 34.82], [0.01, 1.81, 32.78], [-1.98, 1.68, 30.16], [-1.83, 7.35, 41.48], [-4.59, 6.42, 39.26], [-1.83, 7.34, 37.13], [-4.62, 6.53, 34.82], [-1.83, 7.35, 32.78], [-5.38, 5.68, 30.16], [-3.67, 3.67, 41.48], [-2.75, 10.1, 39.26], [-3.67, 3.67, 37.13], [-2.86, 10.07, 34.82], [-3.68, 3.67, 32.65], [-2.0, 9.33, 30.16]], "largest_force_eV_per_A": 0.023}, "notes_on_the_results": {"warnings": ["r²SCAN all but closes PrN's gap, so its edges are less sure.", "The Fermi level has reached r²SCAN's own conduction band, whose carriers hold it back, so the barriers are less sure. The edges are read just behind the relaxed atoms.", "A negative barrier's size isn't reliable, since the edges were corrected after the charge had settled, and the k-mesh misses the band's extremum. It means that there is little or no barrier, and that the other is about the gap.", "The joined cell has rearranged, moving an atom of Na in Na by 1.2 Å, and another search could end elsewhere."]}, "run_times": ["structure search with the learned potential PET-MAD and D3 (114 atoms): 128 s on 16 vCPUs (Intel Xeon).", "r²SCAN+rVV10 potentials and edges of a bulk crystal in our DFT code (2 atoms): 4 s on 16 vCPUs (AMD EPYC).", "HSE06 band edges of a bulk crystal in our DFT code (2 atoms): 28 s on 16 vCPUs (AMD EPYC).", "r²SCAN+rVV10 relaxation of a slab in our DFT code, 3 runs (24 to 114 atoms): 18 to 277 s each on 16 vCPUs (AMD EPYC, Intel Xeon).", "r²SCAN+rVV10 single point of a slab in our DFT code, 3 runs (24 to 114 atoms): 21 to 603 s each on 16 vCPUs (Intel Xeon)."]}